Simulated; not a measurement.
{"formula": "Ru2O2F3", "space_group": "C2/c", "property": "effective masses", "method": {"name": "r²SCAN without spin–orbit coupling or phonons, as the bare bands' conductivity masses, averaged over each edge's carriers at 300 K", "program": "The DFT code and BoltzTraP2 26.3.1", "known_error": "We have no test on magnets, whose masses depend strongly on the functional."}, "notes": ["A carrier's mass is the harmonic mean over directions.", "The distance to the next band is the least at one k-point, among the states within 0.1 eV of the edge.", "The moments are held in their order, which a real crystal may have lost at 300 K. Another order, even of nearly the same energy, can halve or double a heavy mass.", "The remaining notes are on the crystal's structure and ground state.", "r²SCAN can choose the wrong magnetic order, or give one to a crystal that really has none."], "caution": "Some of these results are doubtful; see the notes after them.", "structure": {"cell": {"a": 12.268, "b": 4.897, "c": 5.396, "beta": 106.61}, "sites": [["Ru", "8f", 0.1593, 0.2453, 0.3217], ["O", "8f", 0.1965, 0.085, 0.6643], ["F", "4e", 0, 0.0949, 0.25], ["F", "8f", 0.104, 0.416, 0.9693]], "relaxed_in": "r²SCAN", "starting_structure": "a guess, made by putting other elements into another crystal's structure, and relaxing or resizing it with learned potentials"}, "values": {"electron_mass_mₑ": 2.2, "electron_masses_by_direction_mₑ": {"along b": 0.88, "at 4° from c": 4.9, "at 4° from the normal to the bc plane": 21}, "electron_density_of_states_mass_mₑ": 5.4, "effective_density_of_conduction_states_at_300_K_per_cm3": 3.2e+20, "distance_to_the_next_conduction_band_of_its_spin_eV": 0.0, "hole_mass_mₑ": 1.6, "hole_masses_by_direction_mₑ": {"at 4° from c": 0.6, "along b": 9.8, "at 4° from the normal to the bc plane": 12}, "hole_density_of_states_mass_mₑ": 3.4, "effective_density_of_valence_states_at_300_K_per_cm3": 1.6e+20, "distance_to_the_next_valence_band_of_its_spin_eV": 0.0}, "ground_state": {"method": "r²SCAN", "program": "dft", "energy_above_hull_meV_per_atom": 0, "magnetic_order": "antiferromagnetic"}, "notes_on_the_results": {"notes": ["The gap of these bands, 0.13 eV, is well under HSE06's, 1.09, so their edges may be other states than the real ones, or have other shapes.", "The magnetic cell is twice as large as the crystal's primitive cell. That folds the bands, so the next band can be the same one, brought from another wavevector.", "The remaining notes are on the crystal's structure and ground state.", "In r²SCAN, a gap as narrow as this crystal's is often half the real one, or less."]}, "run_times": {"this_property": ["r²SCAN single point with band energies, 7 runs (28 atoms, 270 k-points, spin-polarised): from 31 s (bands at 52 k-points) to 74 s (bands at 274 k-points) on 16 vCPUs (AMD EPYC), summing to 6.3 min.", "BoltzTraP2, band interpolation and Boltzmann transport (28 atoms, 14 bands, 593 irreducible k-points): 30 s on 4 vCPUs (AMD EPYC).", "Together these used 1.7 vCPU-hours."]}}